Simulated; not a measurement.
{"series": "On oxides, CH₃COCl hands one Cl to a metal atom, while the rest of it bonds to an O atom", "what_changes": "the surface", "about": "These values are gathered from the members' own records, and the series may have further members that aren't given here. A pair of members is compared in the methods that have both. The methods disagree on it if two put it in opposite orders, each by more than any stated margin, and it's otherwise too close to tell if one is within that margin. Signs are counted likewise. A percentage is null where the mean size is within the margin. Agreement between methods doesn't show that they're right.", "quantities": [{"quantity": "the barrier from the lowest earlier minimum on the surface to the saddle, in eV", "methods_and_checks": ["A model of a step in thermal atomic layer etching. Materials and reagents are varied systematically, so this pair needn't be a known or workable etch. A star marks what is bound to the surface. Each gas is the one written molecule, though some would condense or form dimers, as those of Al and Ga do strongly. Plane-wave PAW DFT on slabs in the DFT code, with no zero-point terms. A learned potential proposed the structures, r²SCAN+rVV10 converged them, and any other method is a single point on those. This sort of step hasn't been checked against measurements on surfaces. RPBE has no dispersion term, so can put a state that dispersion binds, as it does a large adsorbed molecule, far too high. The methods' agreement is therefore also counted without it. A search with twice the effort and another seed led DFT to a highest saddle or a product over 0.1 eV lower in 8 of 28 repeated cases (by up to 1.19 eV), and to another sort of outcome in 3. On bare oxides alone, it found a lower one in 4 of 7. Products in which the halogen has also taken the site of one of the surface's O weren't sought, so the series leave out the few that turned up. "], "members": [{"member": "amorphous SiO₂ with 1.4 free OH per nm²", "note": "O* + CH₃COCl → O–CO(CH₃)* + Cl*. C goes to a bridging O of the same Si atom. No path was converged up to one of its minima, so a higher saddle may lie there. The reacting Si is in a strained three-membered ring, so it's probably more reactive than most of a silica surface. It's on the prepared surface, which can rebuild to a lower form. Its own record lists a doubt. It counts from the gas bound at another site.", "r²SCAN+rVV10": 1.69, "HSE06-D3(BJ)": 1.85, "rev-vdW-DF2": 1.63, "RPBE": 1.79, "ωB97M-V": 1.89}, {"member": "bare MgO(100)", "note": "O* + CH₃COCl → O–CO(CH₃)* + Cl*. C goes to a bridging O of the same Mg atom.", "r²SCAN+rVV10": 0.1, "HSE06-D3(BJ)": 0.2, "rev-vdW-DF2": 0.12, "RPBE": 0.3, "ωB97M-V": 0.26}, {"member": "bare monoclinic HfO₂(-111)", "note": "O* + CH₃COCl → O–CO(CH₃)* + Cl*. C goes to a bridging O of the same Hf atom. A path with no barrier was found."}, {"member": "bare wurtzite ZnO(10-10)", "note": "O* + CH₃COCl → O–CO(CH₃)* + Cl*. C goes to a bridging O that isn't bonded to that Zn atom. A path with no barrier was found."}, {"member": "bare α-MoO₃(010)", "note": "O* + CH₃COCl → O–CO(CH₃)* + Cl*. C goes to a terminal O of the same Mo atom. HSE06-D3(BJ) is less sure here. Its own record lists a doubt.", "r²SCAN+rVV10": 1.29, "HSE06-D3(BJ)": 1.49, "rev-vdW-DF2": 1.25, "RPBE": 1.72, "ωB97M-V": 1.61}], "agreement": {"margin": 0.03, "all methods but RPBE": {"on_each_member's_sign": {"agree": 3, "disagree": 0}, "on_each_pair's_order": {"agree": 3, "disagree": 0}}, "all methods": {"on_each_member's_sign": {"agree": 3, "disagree": 0}, "on_each_pair's_order": {"agree": 3, "disagree": 0}}, "HSE06-D3(BJ) against r²SCAN+rVV10": {"on_each_member's_sign": {"agree": 3, "disagree": 0}, "on_each_pair's_order": {"agree": 3, "disagree": 0}, "mean_difference": 0.153, "mean_absolute_difference_as_percent_of_the_mean_size": 14.9, "mean_absolute_difference_in_changes_between_members_as_percent_of_their_mean_size": 6.3}, "rev-vdW-DF2 against r²SCAN+rVV10": {"on_each_member's_sign": {"agree": 3, "disagree": 0}, "on_each_pair's_order": {"agree": 3, "disagree": 0}, "mean_difference": -0.0267, "mean_absolute_difference_as_percent_of_the_mean_size": 3.9, "mean_absolute_difference_in_changes_between_members_as_percent_of_their_mean_size": 5.0}, "ωB97M-V against r²SCAN+rVV10": {"on_each_member's_sign": {"agree": 3, "disagree": 0}, "on_each_pair's_order": {"agree": 3, "disagree": 0}, "mean_difference": 0.227, "mean_absolute_difference_as_percent_of_the_mean_size": 22.1, "mean_absolute_difference_in_changes_between_members_as_percent_of_their_mean_size": 10.1}, "RPBE against r²SCAN+rVV10": {"on_each_member's_sign": {"agree": 3, "disagree": 0}, "on_each_pair's_order": {"agree": 3, "disagree": 0}, "mean_difference": 0.243, "mean_absolute_difference_as_percent_of_the_mean_size": 23.7, "mean_absolute_difference_in_changes_between_members_as_percent_of_their_mean_size": 20.8}}}, {"quantity": "the largest rise on the whole way from the reactants to the products, any desorption included, in eV", "methods_and_checks": ["A model of a step in thermal atomic layer etching. Materials and reagents are varied systematically, so this pair needn't be a known or workable etch. A star marks what is bound to the surface. Each gas is the one written molecule, though some would condense or form dimers, as those of Al and Ga do strongly. Plane-wave PAW DFT on slabs in the DFT code, with no zero-point terms. A learned potential proposed the structures, r²SCAN+rVV10 converged them, and any other method is a single point on those. This sort of step hasn't been checked against measurements on surfaces. RPBE has no dispersion term, so can put a state that dispersion binds, as it does a large adsorbed molecule, far too high. The methods' agreement is therefore also counted without it. A search with twice the effort and another seed led DFT to a highest saddle or a product over 0.1 eV lower in 8 of 28 repeated cases (by up to 1.19 eV), and to another sort of outcome in 3. On bare oxides alone, it found a lower one in 4 of 7. Products in which the halogen has also taken the site of one of the surface's O weren't sought, so the series leave out the few that turned up. "], "members": [{"member": "amorphous SiO₂ with 1.4 free OH per nm²", "note": "O* + CH₃COCl → O–CO(CH₃)* + Cl*. C goes to a bridging O of the same Si atom. No path was converged up to one of its minima, so a higher saddle may lie there. The reacting Si is in a strained three-membered ring, so it's probably more reactive than most of a silica surface. It's on the prepared surface, which can rebuild to a lower form. Its own record lists a doubt. It counts from the gas bound at another site.", "r²SCAN+rVV10": 1.69, "HSE06-D3(BJ)": 1.85, "rev-vdW-DF2": 1.63, "RPBE": 1.79, "ωB97M-V": 1.89}, {"member": "bare MgO(100)", "note": "O* + CH₃COCl → O–CO(CH₃)* + Cl*. C goes to a bridging O of the same Mg atom.", "r²SCAN+rVV10": 0.1, "HSE06-D3(BJ)": 0.2, "rev-vdW-DF2": 0.12, "RPBE": 0.57, "ωB97M-V": 0.26}, {"member": "bare monoclinic HfO₂(-111)", "note": "O* + CH₃COCl → O–CO(CH₃)* + Cl*. C goes to a bridging O of the same Hf atom. A path with no barrier was found. The rise from the adsorbed complex is unknown."}, {"member": "bare wurtzite ZnO(10-10)", "note": "O* + CH₃COCl → O–CO(CH₃)* + Cl*. C goes to a bridging O that isn't bonded to that Zn atom. A path with no barrier was found. The rise from the adsorbed complex is unknown."}, {"member": "bare α-MoO₃(010)", "note": "O* + CH₃COCl → O–CO(CH₃)* + Cl*. C goes to a terminal O of the same Mo atom. HSE06-D3(BJ) is less sure here. Its own record lists a doubt.", "r²SCAN+rVV10": 1.29, "HSE06-D3(BJ)": 1.49, "rev-vdW-DF2": 1.25, "RPBE": 2.01, "ωB97M-V": 1.61}], "agreement": {"margin": 0.03, "all methods but RPBE": {"on_each_member's_sign": {"agree": 3, "disagree": 0}, "on_each_pair's_order": {"agree": 3, "disagree": 0}}, "all methods": {"on_each_member's_sign": {"agree": 3, "disagree": 0}, "on_each_pair's_order": {"agree": 2, "disagree": 1}}, "HSE06-D3(BJ) against r²SCAN+rVV10": {"on_each_member's_sign": {"agree": 3, "disagree": 0}, "on_each_pair's_order": {"agree": 3, "disagree": 0}, "mean_difference": 0.153, "mean_absolute_difference_as_percent_of_the_mean_size": 14.9, "mean_absolute_difference_in_changes_between_members_as_percent_of_their_mean_size": 6.3}, "rev-vdW-DF2 against r²SCAN+rVV10": {"on_each_member's_sign": {"agree": 3, "disagree": 0}, "on_each_pair's_order": {"agree": 3, "disagree": 0}, "mean_difference": -0.0267, "mean_absolute_difference_as_percent_of_the_mean_size": 3.9, "mean_absolute_difference_in_changes_between_members_as_percent_of_their_mean_size": 5.0}, "ωB97M-V against r²SCAN+rVV10": {"on_each_member's_sign": {"agree": 3, "disagree": 0}, "on_each_pair's_order": {"agree": 3, "disagree": 0}, "mean_difference": 0.227, "mean_absolute_difference_as_percent_of_the_mean_size": 22.1, "mean_absolute_difference_in_changes_between_members_as_percent_of_their_mean_size": 10.1}, "RPBE against r²SCAN+rVV10": {"on_each_member's_sign": {"agree": 3, "disagree": 0}, "on_each_pair's_order": {"agree": 2, "disagree": 1}, "mean_difference": 0.43, "mean_absolute_difference_as_percent_of_the_mean_size": 41.9, "mean_absolute_difference_in_changes_between_members_as_percent_of_their_mean_size": 39.0}}}, {"quantity": "the saddle's energy from the gas, in eV", "methods_and_checks": ["A model of a step in thermal atomic layer etching. Materials and reagents are varied systematically, so this pair needn't be a known or workable etch. A star marks what is bound to the surface. Each gas is the one written molecule, though some would condense or form dimers, as those of Al and Ga do strongly. Plane-wave PAW DFT on slabs in the DFT code, with no zero-point terms. A learned potential proposed the structures, r²SCAN+rVV10 converged them, and any other method is a single point on those. This sort of step hasn't been checked against measurements on surfaces. RPBE has no dispersion term, so can put a state that dispersion binds, as it does a large adsorbed molecule, far too high. The methods' agreement is therefore also counted without it. A search with twice the effort and another seed led DFT to a highest saddle or a product over 0.1 eV lower in 8 of 28 repeated cases (by up to 1.19 eV), and to another sort of outcome in 3. On bare oxides alone, it found a lower one in 4 of 7. Products in which the halogen has also taken the site of one of the surface's O weren't sought, so the series leave out the few that turned up. "], "members": [{"member": "amorphous SiO₂ with 1.4 free OH per nm²", "note": "O* + CH₃COCl → O–CO(CH₃)* + Cl*. C goes to a bridging O of the same Si atom. No path was converged up to one of its minima, so a higher saddle may lie there. The reacting Si is in a strained three-membered ring, so it's probably more reactive than most of a silica surface. It's on the prepared surface, which can rebuild to a lower form. Its own record lists a doubt.", "r²SCAN+rVV10": 0.73, "HSE06-D3(BJ)": 0.91, "rev-vdW-DF2": 0.8, "RPBE": 1.67, "ωB97M-V": 0.92}, {"member": "bare MgO(100)", "note": "O* + CH₃COCl → O–CO(CH₃)* + Cl*. C goes to a bridging O of the same Mg atom.", "r²SCAN+rVV10": -0.46, "HSE06-D3(BJ)": -0.43, "rev-vdW-DF2": -0.29, "RPBE": 0.57, "ωB97M-V": -0.29}, {"member": "bare monoclinic HfO₂(-111)", "note": "O* + CH₃COCl → O–CO(CH₃)* + Cl*. C goes to a bridging O of the same Hf atom. A path with no barrier was found."}, {"member": "bare wurtzite ZnO(10-10)", "note": "O* + CH₃COCl → O–CO(CH₃)* + Cl*. C goes to a bridging O that isn't bonded to that Zn atom. A path with no barrier was found."}, {"member": "bare α-MoO₃(010)", "note": "O* + CH₃COCl → O–CO(CH₃)* + Cl*. C goes to a terminal O of the same Mo atom. HSE06-D3(BJ) is less sure here. Its own record lists a doubt.", "r²SCAN+rVV10": 0.88, "HSE06-D3(BJ)": 1.14, "rev-vdW-DF2": 0.96, "RPBE": 2.01, "ωB97M-V": 1.2}], "agreement": {"margin": 0.03, "all methods but RPBE": {"on_each_member's_sign": {"agree": 3, "disagree": 0}, "on_each_pair's_order": {"agree": 3, "disagree": 0}}, "all methods": {"on_each_member's_sign": {"agree": 2, "disagree": 1}, "on_each_pair's_order": {"agree": 3, "disagree": 0}}, "HSE06-D3(BJ) against r²SCAN+rVV10": {"on_each_member's_sign": {"agree": 3, "disagree": 0}, "on_each_pair's_order": {"agree": 3, "disagree": 0}, "mean_difference": 0.157, "mean_absolute_difference_as_percent_of_the_mean_size": 22.7, "mean_absolute_difference_in_changes_between_members_as_percent_of_their_mean_size": 17.2}, "rev-vdW-DF2 against r²SCAN+rVV10": {"on_each_member's_sign": {"agree": 3, "disagree": 0}, "on_each_pair's_order": {"agree": 3, "disagree": 0}, "mean_difference": 0.107, "mean_absolute_difference_as_percent_of_the_mean_size": 15.5, "mean_absolute_difference_in_changes_between_members_as_percent_of_their_mean_size": 7.5}, "ωB97M-V against r²SCAN+rVV10": {"on_each_member's_sign": {"agree": 3, "disagree": 0}, "on_each_pair's_order": {"agree": 3, "disagree": 0}, "mean_difference": 0.227, "mean_absolute_difference_as_percent_of_the_mean_size": 32.9, "mean_absolute_difference_in_changes_between_members_as_percent_of_their_mean_size": 11.2}, "RPBE against r²SCAN+rVV10": {"on_each_member's_sign": {"agree": 2, "disagree": 1}, "on_each_pair's_order": {"agree": 3, "disagree": 0}, "mean_difference": 1.03, "mean_absolute_difference_as_percent_of_the_mean_size": 149.8, "mean_absolute_difference_in_changes_between_members_as_percent_of_their_mean_size": 14.2}}}, {"quantity": "the adsorption energy, in eV", "methods_and_checks": ["A model of a step in thermal atomic layer etching. Materials and reagents are varied systematically, so this pair needn't be a known or workable etch. A star marks what is bound to the surface. Each gas is the one written molecule, though some would condense or form dimers, as those of Al and Ga do strongly. Plane-wave PAW DFT on slabs in the DFT code, with no zero-point terms. A learned potential proposed the structures, r²SCAN+rVV10 converged them, and any other method is a single point on those. This sort of step hasn't been checked against measurements on surfaces. RPBE has no dispersion term, so can put a state that dispersion binds, as it does a large adsorbed molecule, far too high. The methods' agreement is therefore also counted without it. A search with twice the effort and another seed led DFT to a highest saddle or a product over 0.1 eV lower in 8 of 28 repeated cases (by up to 1.19 eV), and to another sort of outcome in 3. On bare oxides alone, it found a lower one in 4 of 7. Products in which the halogen has also taken the site of one of the surface's O weren't sought, so the series leave out the few that turned up. "], "members": [{"member": "amorphous SiO₂ with 1.4 free OH per nm²", "note": "O* + CH₃COCl → O–CO(CH₃)* + Cl*. The reacting Si is in a strained three-membered ring, so it's probably more reactive than most of a silica surface. It's on the prepared surface, which can rebuild to a lower form. Its own record lists a doubt.", "r²SCAN+rVV10": -0.96, "HSE06-D3(BJ)": -0.94, "rev-vdW-DF2": -0.84, "RPBE": -0.12, "ωB97M-V": -0.97}, {"member": "bare MgO(100)", "note": "O* + CH₃COCl → O–CO(CH₃)* + Cl*.", "r²SCAN+rVV10": -0.56, "HSE06-D3(BJ)": -0.63, "rev-vdW-DF2": -0.4, "RPBE": 0.27, "ωB97M-V": -0.56}, {"member": "bare monoclinic HfO₂(-111)", "note": "O* + CH₃COCl → O–CO(CH₃)* + Cl*.", "r²SCAN+rVV10": -1.17, "HSE06-D3(BJ)": -1.09, "rev-vdW-DF2": -0.93, "RPBE": 0.11, "ωB97M-V": -1.21}, {"member": "bare wurtzite ZnO(10-10)", "note": "O* + CH₃COCl → O–CO(CH₃)* + Cl*.", "r²SCAN+rVV10": -1.02, "HSE06-D3(BJ)": -0.91, "rev-vdW-DF2": -0.78, "RPBE": 0.05, "ωB97M-V": -0.97}, {"member": "bare α-MoO₃(010)", "note": "O* + CH₃COCl → O–CO(CH₃)* + Cl*. HSE06-D3(BJ) is less sure here. Its own record lists a doubt.", "r²SCAN+rVV10": -0.41, "HSE06-D3(BJ)": -0.35, "rev-vdW-DF2": -0.29, "RPBE": 0.29, "ωB97M-V": -0.41}], "agreement": {"margin": 0.03, "all methods but RPBE": {"on_each_member's_sign": {"agree": 5, "disagree": 0}, "on_each_pair's_order": {"agree": 9, "disagree": 1}}, "all methods": {"on_each_member's_sign": {"agree": 1, "disagree": 4}, "on_each_pair's_order": {"agree": 6, "disagree": 3, "too_close_to_tell": 1}}, "HSE06-D3(BJ) against r²SCAN+rVV10": {"on_each_member's_sign": {"agree": 5, "disagree": 0}, "on_each_pair's_order": {"agree": 9, "disagree": 0, "too_close_to_tell": 1}, "mean_difference": 0.04, "mean_absolute_difference_as_percent_of_the_mean_size": 8.3, "mean_absolute_difference_in_changes_between_members_as_percent_of_their_mean_size": 21.2}, "rev-vdW-DF2 against r²SCAN+rVV10": {"on_each_member's_sign": {"agree": 5, "disagree": 0}, "on_each_pair's_order": {"agree": 9, "disagree": 1}, "mean_difference": 0.176, "mean_absolute_difference_as_percent_of_the_mean_size": 21.4, "mean_absolute_difference_in_changes_between_members_as_percent_of_their_mean_size": 18.2}, "ωB97M-V against r²SCAN+rVV10": {"on_each_member's_sign": {"agree": 5, "disagree": 0}, "on_each_pair's_order": {"agree": 9, "disagree": 0, "too_close_to_tell": 1}, "mean_difference": 0.0, "mean_absolute_difference_as_percent_of_the_mean_size": 2.4, "mean_absolute_difference_in_changes_between_members_as_percent_of_their_mean_size": 9.6}, "RPBE against r²SCAN+rVV10": {"on_each_member's_sign": {"agree": 1, "disagree": 4}, "on_each_pair's_order": {"agree": 6, "disagree": 3, "too_close_to_tell": 1}, "mean_difference": 0.944, "mean_absolute_difference_as_percent_of_the_mean_size": 114.6, "mean_absolute_difference_in_changes_between_members_as_percent_of_their_mean_size": 70.7}}}, {"quantity": "the reaction energy, in eV", "methods_and_checks": ["A model of a step in thermal atomic layer etching. Materials and reagents are varied systematically, so this pair needn't be a known or workable etch. A star marks what is bound to the surface. Each gas is the one written molecule, though some would condense or form dimers, as those of Al and Ga do strongly. Plane-wave PAW DFT on slabs in the DFT code, with no zero-point terms. A learned potential proposed the structures, r²SCAN+rVV10 converged them, and any other method is a single point on those. This sort of step hasn't been checked against measurements on surfaces. RPBE has no dispersion term, so can put a state that dispersion binds, as it does a large adsorbed molecule, far too high. The methods' agreement is therefore also counted without it. A search with twice the effort and another seed led DFT to a highest saddle or a product over 0.1 eV lower in 8 of 28 repeated cases (by up to 1.19 eV), and to another sort of outcome in 3. On bare oxides alone, it found a lower one in 4 of 7. Products in which the halogen has also taken the site of one of the surface's O weren't sought, so the series leave out the few that turned up. "], "members": [{"member": "amorphous SiO₂ with 1.4 free OH per nm²", "note": "O* + CH₃COCl → O–CO(CH₃)* + Cl*. The reacting Si is in a strained three-membered ring, so it's probably more reactive than most of a silica surface. It's on the prepared surface, which can rebuild to a lower form. It's to the lowest product that was found, and not the path's own. Its own record lists a doubt.", "r²SCAN+rVV10": -1.72, "HSE06-D3(BJ)": -1.77, "rev-vdW-DF2": -1.38, "RPBE": -0.48, "ωB97M-V": -1.75}, {"member": "bare MgO(100)", "note": "O* + CH₃COCl → O–CO(CH₃)* + Cl*.", "r²SCAN+rVV10": -1.48, "HSE06-D3(BJ)": -1.64, "rev-vdW-DF2": -1.17, "RPBE": -0.45, "ωB97M-V": -1.55}, {"member": "bare monoclinic HfO₂(-111)", "note": "O* + CH₃COCl → O–CO(CH₃)* + Cl*.", "r²SCAN+rVV10": -2.99, "HSE06-D3(BJ)": -3.06, "rev-vdW-DF2": -2.53, "RPBE": -1.38, "ωB97M-V": -3.14}, {"member": "bare wurtzite ZnO(10-10)", "note": "O* + CH₃COCl → O–CO(CH₃)* + Cl*. It's to the lowest product that was found, and not the path's own.", "r²SCAN+rVV10": -3.07, "HSE06-D3(BJ)": -3.11, "rev-vdW-DF2": -2.71, "RPBE": -1.89, "ωB97M-V": -3.24}, {"member": "bare α-MoO₃(010)", "note": "O* + CH₃COCl → O–CO(CH₃)* + Cl*. HSE06-D3(BJ) is less sure here. Its own record lists a doubt.", "r²SCAN+rVV10": 0.22, "HSE06-D3(BJ)": 0.49, "rev-vdW-DF2": 0.38, "RPBE": 1.58, "ωB97M-V": 0.52}], "agreement": {"margin": 0.03, "all methods but RPBE": {"on_each_member's_sign": {"agree": 5, "disagree": 0}, "on_each_pair's_order": {"agree": 10, "disagree": 0}}, "all methods": {"on_each_member's_sign": {"agree": 5, "disagree": 0}, "on_each_pair's_order": {"agree": 9, "disagree": 0, "too_close_to_tell": 1}}, "HSE06-D3(BJ) against r²SCAN+rVV10": {"on_each_member's_sign": {"agree": 5, "disagree": 0}, "on_each_pair's_order": {"agree": 10, "disagree": 0}, "mean_difference": -0.01, "mean_absolute_difference_as_percent_of_the_mean_size": 6.2, "mean_absolute_difference_in_changes_between_members_as_percent_of_their_mean_size": 11.0}, "rev-vdW-DF2 against r²SCAN+rVV10": {"on_each_member's_sign": {"agree": 5, "disagree": 0}, "on_each_pair's_order": {"agree": 10, "disagree": 0}, "mean_difference": 0.326, "mean_absolute_difference_as_percent_of_the_mean_size": 17.2, "mean_absolute_difference_in_changes_between_members_as_percent_of_their_mean_size": 8.0}, "ωB97M-V against r²SCAN+rVV10": {"on_each_member's_sign": {"agree": 5, "disagree": 0}, "on_each_pair's_order": {"agree": 10, "disagree": 0}, "mean_difference": -0.024, "mean_absolute_difference_as_percent_of_the_mean_size": 7.6, "mean_absolute_difference_in_changes_between_members_as_percent_of_their_mean_size": 13.1}, "RPBE against r²SCAN+rVV10": {"on_each_member's_sign": {"agree": 5, "disagree": 0}, "on_each_pair's_order": {"agree": 9, "disagree": 0, "too_close_to_tell": 1}, "mean_difference": 1.28, "mean_absolute_difference_as_percent_of_the_mean_size": 67.7, "mean_absolute_difference_in_changes_between_members_as_percent_of_their_mean_size": 16.6}}}]}